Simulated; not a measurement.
{"material": "P6₃/mmc Mg(10-10) on P4/mmm K₂PtCl₄(100)", "family": "metals on semiconductors and insulators", "design": {"substrate": "K2PtCl4", "film": "Mg", "fit": 1}, "method": "One abrupt interface between two stoichiometric slabs in vacuum, at 0 K, with the film strained to the substrate. Indices are on the axes of each space group's standard setting. Each crystal was relaxed beforehand in r²SCAN+rVV10 in VASP. The learned potential PET-MAD ranked its faces and endings, and with D3 chose the arrangement, and but for magnetic metals and some other magnets set the film's thinning and inner displacements and each slab's far face, which DFT holds as they are. r²SCAN+rVV10 in our DFT code (PAW, 480 eV, dipole correction) relaxed up to 6 Å on each side of the interface, and the same atoms of each slab alone, for up to three pairs of endings. The values are those of the pair with the highest work of separation less the cost of its two cuts, which is the potential's less what the bare slabs gain in DFT. Band edges are those of the unstrained bulk crystals in HSE06, plus any spin–orbit shift from r²SCAN in VASP, lined up by the atoms' potentials in each slab's middle, and followed to the interface along any field there.", "check_against_measurements": {"summary": "The barriers were compared with published measurements on 249 pairs, whatever face was measured and with a pair's two barriers related by its measured gap, and were 0.45 eV off for electrons and 0.53 for holes (root mean square), with the largest misses on wide gaps. Their differences between two substrates under one metal beat predicting none, though for electrons only narrowly without the gaps of over 5 eV, but those between two metals on one substrate didn't: they were 0.44 eV off against 0.38, though 70% of those measured at 0.2 eV or more had the right sign. The works were compared with those of 62 pairs, mostly from liquid drops on ceramics or glass and then raised by 28% (the median by which the solid metals' calculated surface energies exceed their liquids' measured surface tensions), and were 0.76 J/m² too high on average, most of all on nitrides, SiC and diamond, and their differences were worse than predicting none (1.04 against 0.54 J/m²). The dipole is unchecked. Where two metals' barriers were calculated to differ by 0.65 eV or more, the measured difference was typically a third of that, so a ranking of metals is the calculation's, and may not hold in real contacts. The 25 electron barriers that were calculated at 0.6 eV or less, with 1.5 eV or more for holes, were 0.5 eV too low on average. About a fifth of the library was added after this comparison: most of its magnets, ordered alloys and semimetals, every crystal of over 24 atoms, and those with Pr, Nd or a noble gas. Eleven electron barriers with those metals, seven of them Cr's, were then 0.77 eV off, or 0.43 without Cr on BN, which was 2.2 eV too low. Three more were stopped unfinished.", "properties": {"electron barrier": {"bar": "missed, with an error in a change of substrate of 0.63 eV, against a bar of 0.40 and 1.31 for predicting no change", "least_change_taken_as_resolved": "0.65 eV"}, "hole barrier": {"bar": "missed, with an error in a change of substrate of 0.80 eV, against a bar of 0.40 and 1.71 for predicting no change", "least_change_taken_as_resolved": "0.8 eV"}}, "failed": {"a barrier's change between two metals on one substrate": "an error of 0.44 eV, against a bar of 0.40 and 0.38 for predicting no change", "work of separation": "an error in a change of 1.04 J/m², against a bar of 0.45 and 0.54 for predicting no change"}}, "known_limit": "Against measurements of liquid metals on crystals with a gap, this method's works of separation did worse than predicting no change. They are those of ideal, clean faces, and can be many times the measured ones, above all on diamond, SiC and nitrides.", "warnings": ["Nothing tests how far the two crystals would react in time, or whether this interface could be grown. Other faces, endings or oxygen contents can give very different values."], "caution": "Some of these results are doubtful; see the notes after them.", "substrate": {"formula": "K2PtCl4", "space_group": "P4/mmm", "lattice_lengths_A": [6.973, 6.973, 4.049], "face": "(100)", "cells_in_the_ending": 2, "outer_planes_before_relaxing": "K, Cl₄ at 1.9 Å", "on_the_relaxed_bare_face": "each element's outermost atom lies at a depth of 0.0 Å for K, 1.3 Å for Cl and 3.0 Å for Pt", "hse06_gap_eV": 3.07, "r2scan_rvv10_gap_without_spin_orbit_coupling_eV": 2.06, "spin_orbit_coupling_included": true, "bare_ionisation_energy_eV": 4.84, "bare_electron_affinity_eV": 1.77}, "film": {"formula": "Mg", "space_group": "P6_3/mmc", "lattice_lengths_A": [3.142, 3.142, 5.236], "face": "(10-10)", "cells_in_the_ending": 1, "outer_planes_before_relaxing": "Mg, Mg at 0.9 Å, Mg at 2.7 Å", "note": "The lattice lengths are the unstrained crystal's, and the bare levels the strained film's.", "bare_work_function_eV": 3.73}, "fit": "7 cells of Mg(10-10) on 4 of K₂PtCl₄(100), with [2-423] along [001], in 112.9 Å² and 154 atoms; the film is strained by +0.9% and −2.8% in the plane and +0.9% along its normal", "values": {"electron_barrier_eV": 0.72, "hole_barrier_eV": 2.35, "work_of_separation_J_per_m2": 0.25, "shortest_distance_across_A": 2.59, "interface_dipole_eV": 1.24}, "standard_errors": {}, "definitions": {"electron_barrier_eV": "The substrate's conduction edge less the Fermi level.", "hole_barrier_eV": "The Fermi level less the substrate's valence edge.", "work_of_separation_J_per_m2": "The energy to part the interface into two relaxed slabs, with the film still strained.", "shortest_distance_across_A": "The shortest distance between an atom of the substrate and one of the film.", "interface_dipole_eV": "How far joining raises the film's levels against the substrate's, from where a common vacuum level puts them."}, "search": ["the learned potential PET-MAD, with D3's dispersion, relaxed 32 placings, and has a work of separation of 0.36 J/m² for this one", "K₂PtCl₄(100) is made neutral by a partly filled outer plane, and ends, before relaxing and in 2 cells of its face, in K, Cl₄ at 1.9 Å", "Mg ends, before relaxing and in one cell of its face, in Mg, Mg at 0.9 Å, Mg at 2.7 Å"], "other_endings": [], "bonding": "shortest distance across 2.59 Å (Mg–Cl, the film's atom first); contacts within 1.17 times their covalent radii and 0.7 Å of both atoms' shortest: Mg–Cl 3.5 per nm² at 2.59–2.62 Å, Mg–K 5.3 per nm² at 3.41–3.97 Å", "structure": {"cell_A": [[-8.097, 0.0, 0.0], [0.0, -13.945, 0.0], [0.0, 0.0, 48.0]], "symbols": "K Cl Cl Cl Cl K Pt K Pt Cl Cl Cl Cl K K Cl Cl Cl Cl K Pt K Pt Cl Cl Cl Cl K K Cl Cl Cl Cl K Pt K Pt Cl Cl Cl Cl K K Cl Cl Cl Cl K Pt K Pt Cl Cl Cl Cl K K Cl Cl Cl Cl K Pt K Pt Cl Cl Cl Cl K K Cl Cl Cl Cl K Pt K Pt Cl Cl Cl Cl K Mg Mg Mg Mg Mg Mg Mg Mg Mg Mg Mg Mg Mg Mg Mg Mg Mg Mg Mg Mg Mg Mg Mg Mg Mg Mg Mg Mg Mg Mg Mg Mg Mg Mg Mg Mg Mg Mg Mg Mg Mg Mg Mg Mg Mg Mg Mg Mg Mg Mg Mg Mg Mg Mg Mg Mg Mg Mg Mg Mg Mg Mg Mg Mg Mg Mg Mg Mg Mg Mg", "substrate_atoms": 84, "positions_from_the_learned_potential_A": [[-2.03, -6.97, 7.31], [-8.08, -1.66, 8.72], [-8.06, -5.32, 8.72], [-4.09, -1.65, 8.72], [-4.08, -5.31, 8.72], [-2.03, -3.48, 10.4], [-8.07, -6.97, 10.35], [-6.07, -3.48, 10.34], [-4.07, -6.97, 10.35], [-8.09, -5.33, 11.99], [-8.09, -1.64, 11.99], [-4.06, -5.33, 11.99], [-4.06, -1.64, 11.99], [-2.02, -6.97, 13.81], [-6.07, -6.97, 13.81], [0.0, -1.64, 15.66], [0.0, -5.34, 15.66], [-4.05, -1.64, 15.66], [-4.05, -5.34, 15.66], [-2.02, -3.49, 17.29], [0.0, -6.97, 17.29], [-6.07, -3.49, 17.29], [-4.05, -6.97, 17.29], [0.0, -5.34, 18.93], [0.0, -1.64, 18.93], [-4.05, -5.34, 18.93], [-4.05, -1.64, 18.93], [-2.02, -6.97, 20.78], [-6.07, -6.97, 20.78], [-0.05, -1.57, 22.75], [-8.06, -5.29, 22.64], [-4.08, -1.67, 22.64], [-3.99, -5.41, 22.76], [-2.02, -3.49, 24.07], [-0.34, -6.78, 24.39], [-6.07, -3.48, 24.23], [-3.87, -7.14, 24.33], [-0.22, -5.03, 25.94], [-0.31, -1.49, 26.06], [-3.71, -5.5, 26.06], [-3.81, -1.96, 25.95], [-6.18, -6.98, 26.54], [-2.03, -13.94, 7.31], [-8.08, -8.63, 8.72], [-8.06, -12.29, 8.72], [-4.09, -8.63, 8.72], [-4.08, -12.28, 8.72], [-2.03, -10.46, 10.4], [-8.07, -0.0, 10.35], [-6.07, -10.46, 10.34], [-4.07, -13.94, 10.35], [-8.09, -12.31, 11.99], [-8.09, -8.62, 11.99], [-4.06, -12.3, 11.99], [-4.06, -8.61, 11.99], [-2.02, 0.0, 13.81], [-6.07, 0.0, 13.81], [0.0, -8.61, 15.66], [0.0, -12.31, 15.66], [-4.05, -8.61, 15.66], [-4.05, -12.31, 15.66], [-2.02, -10.46, 17.29], [0.0, 0.0, 17.29], [-6.07, -10.46, 17.29], [-4.05, 0.0, 17.29], [0.0, -12.31, 18.93], [0.0, -8.61, 18.93], [-4.05, -12.31, 18.93], [-4.05, -8.61, 18.93], [-2.02, 0.0, 20.78], [-6.07, 0.0, 20.78], [-0.14, -8.53, 22.85], [-8.1, -12.25, 22.59], [-4.04, -8.67, 22.59], [-3.91, -12.39, 22.88], [-2.02, -10.47, 24.25], [-0.16, -13.79, 24.32], [-6.08, -10.45, 24.06], [-3.68, -0.2, 24.4], [-8.07, -12.05, 25.88], [-0.69, -8.29, 26.22], [-3.33, -12.65, 26.25], [-4.05, -8.88, 25.89], [-5.95, -0.0, 26.54], [-1.98, -10.5, 40.69], [-1.4, -7.51, 39.88], [-3.13, -9.5, 37.98], [-2.55, -6.51, 37.07], [-1.98, -10.5, 35.25], [-1.4, -7.51, 34.3], [-3.13, -9.5, 32.47], [-2.54, -6.51, 31.44], [-1.97, -10.49, 29.7], [-1.34, -7.55, 28.62], [-4.29, -8.51, 40.69], [-3.71, -5.52, 39.88], [-5.45, -7.51, 37.98], [-4.87, -4.52, 37.07], [-4.29, -8.51, 35.25], [-3.71, -5.52, 34.3], [-5.43, -7.5, 32.51], [-4.83, -4.51, 31.56], [-4.28, -8.47, 29.66], [-3.68, -5.48, 28.66], [-7.76, -12.49, 40.69], [-7.18, -9.5, 39.88], [-0.82, -11.5, 37.98], [-0.24, -8.5, 37.07], [-7.76, -12.49, 35.25], [-7.18, -9.5, 34.3], [-0.82, -11.5, 32.47], [-0.26, -8.5, 31.56], [-7.77, -12.52, 29.67], [-7.18, -9.56, 28.98], [-3.13, -2.53, 40.69], [-2.56, -13.49, 39.88], [-4.29, -1.53, 37.98], [-3.71, -12.49, 37.07], [-3.13, -2.53, 35.25], [-2.55, -13.49, 34.3], [-4.28, -1.55, 32.49], [-3.69, -12.5, 31.55], [-3.13, -2.52, 29.61], [-2.61, -13.44, 28.62], [-5.45, -0.54, 40.69], [-4.87, -11.49, 39.88], [-6.6, -13.49, 37.98], [-6.02, -10.5, 37.07], [-5.45, -0.54, 35.25], [-4.87, -11.49, 34.3], [-6.62, -13.49, 32.51], [-6.02, -10.5, 31.63], [-5.45, -0.54, 29.85], [-4.86, -11.43, 28.96], [-0.82, -4.52, 40.69], [-0.24, -1.53, 39.88], [-1.98, -3.53, 37.98], [-1.4, -0.54, 37.07], [-0.82, -4.52, 35.25], [-0.24, -1.53, 34.3], [-1.98, -3.52, 32.46], [-1.41, -0.54, 31.45], [-0.82, -4.52, 29.61], [-0.28, -1.56, 28.66], [-6.6, -6.51, 40.69], [-6.03, -3.52, 39.88], [-7.76, -5.52, 37.98], [-7.18, -2.53, 37.07], [-6.6, -6.51, 35.25], [-6.02, -3.53, 34.3], [-7.77, -5.5, 32.5], [-7.22, -2.54, 31.56], [-6.6, -6.5, 29.85], [-6.03, -3.52, 28.94]], "relaxed_positions_A": [[-2.03, -6.97, 7.31], [-8.08, -1.66, 8.72], [-8.06, -5.32, 8.72], [-4.09, -1.65, 8.72], [-4.08, -5.31, 8.72], [-2.03, -3.48, 10.4], [-8.07, -6.97, 10.35], [-6.07, -3.48, 10.34], [-4.07, -6.97, 10.35], [-8.09, -5.33, 11.99], [-8.09, -1.64, 11.99], [-4.06, -5.33, 11.99], [-4.06, -1.64, 11.99], [-2.02, -6.97, 13.81], [-6.07, -6.97, 13.81], [0.0, -1.64, 15.66], [0.0, -5.34, 15.66], [-4.05, -1.64, 15.66], [-4.05, -5.34, 15.66], [-2.02, -3.49, 17.29], [0.0, -6.97, 17.29], [-6.07, -3.49, 17.29], [-4.05, -6.97, 17.29], [0.0, -5.34, 18.93], [0.0, -1.64, 18.93], [-4.05, -5.34, 18.93], [-4.05, -1.64, 18.93], [-2.02, -6.97, 20.78], [-6.07, -6.97, 20.78], [-0.05, -1.58, 22.7], [-8.06, -5.29, 22.59], [-4.08, -1.69, 22.59], [-4.0, -5.4, 22.71], [-2.02, -3.49, 24.05], [-0.34, -6.79, 24.35], [-6.07, -3.48, 24.21], [-3.87, -7.14, 24.28], [-0.21, -5.03, 25.91], [-0.3, -1.5, 26.01], [-3.72, -5.49, 26.01], [-3.81, -1.96, 25.92], [-6.17, -6.98, 26.51], [-2.03, -13.94, 7.31], [-8.08, -8.63, 8.72], [-8.06, -12.29, 8.72], [-4.09, -8.63, 8.72], [-4.08, -12.28, 8.72], [-2.03, -10.46, 10.4], [-8.07, -0.0, 10.35], [-6.07, -10.46, 10.34], [-4.07, -13.94, 10.35], [-8.09, -12.31, 11.99], [-8.09, -8.62, 11.99], [-4.06, -12.3, 11.99], [-4.06, -8.61, 11.99], [-2.02, 0.0, 13.81], [-6.07, 0.0, 13.81], [0.0, -8.61, 15.66], [0.0, -12.31, 15.66], [-4.05, -8.61, 15.66], [-4.05, -12.31, 15.66], [-2.02, -10.46, 17.29], [0.0, 0.0, 17.29], [-6.07, -10.46, 17.29], [-4.05, 0.0, 17.29], [0.0, -12.31, 18.93], [0.0, -8.61, 18.93], [-4.05, -12.31, 18.93], [-4.05, -8.61, 18.93], [-2.02, 0.0, 20.78], [-6.07, 0.0, 20.78], [-0.13, -8.54, 22.81], [-8.1, -12.24, 22.54], [-4.04, -8.69, 22.54], [-3.91, -12.38, 22.83], [-2.02, -10.47, 24.23], [-0.15, -13.8, 24.28], [-6.07, -10.45, 24.04], [-3.69, -0.2, 24.36], [-8.07, -12.05, 25.86], [-0.68, -8.3, 26.18], [-3.33, -12.64, 26.21], [-4.05, -8.89, 25.86], [-5.95, 0.0, 26.51], [-1.98, -10.49, 40.73], [-1.4, -7.51, 39.93], [-3.14, -9.5, 38.02], [-2.56, -6.51, 37.12], [-1.98, -10.5, 35.29], [-1.4, -7.51, 34.35], [-3.13, -9.49, 32.5], [-2.54, -6.51, 31.46], [-1.98, -10.49, 29.71], [-1.36, -7.55, 28.57], [-4.29, -8.5, 40.73], [-3.72, -5.51, 39.93], [-5.45, -7.51, 38.02], [-4.87, -4.52, 37.12], [-4.29, -8.5, 35.29], [-3.71, -5.51, 34.35], [-5.43, -7.5, 32.54], [-4.84, -4.51, 31.58], [-4.28, -8.47, 29.66], [-3.68, -5.47, 28.62], [-7.76, -12.49, 40.73], [-7.19, -9.5, 39.93], [-0.82, -11.49, 38.02], [-0.24, -8.5, 37.12], [-7.76, -12.49, 35.29], [-7.18, -9.5, 34.35], [-0.83, -11.5, 32.51], [-0.26, -8.5, 31.58], [-7.77, -12.52, 29.67], [-7.19, -9.56, 28.94], [-3.14, -2.53, 40.73], [-2.56, -13.48, 39.93], [-4.29, -1.53, 38.02], [-3.71, -12.49, 37.12], [-3.13, -2.53, 35.29], [-2.56, -13.48, 34.35], [-4.28, -1.54, 32.53], [-3.69, -12.49, 31.57], [-3.14, -2.51, 29.62], [-2.6, -13.44, 28.57], [-5.45, -0.53, 40.73], [-4.87, -11.49, 39.93], [-6.61, -13.48, 38.02], [-6.03, -10.49, 37.12], [-5.45, -0.53, 35.29], [-4.87, -11.49, 34.35], [-6.62, -13.49, 32.54], [-6.03, -10.5, 31.65], [-5.46, -0.54, 29.85], [-4.86, -11.42, 28.93], [-0.82, -4.52, 40.73], [-0.24, -1.53, 39.93], [-1.98, -3.52, 38.02], [-1.4, -0.53, 37.12], [-0.82, -4.52, 35.29], [-0.24, -1.53, 34.35], [-1.98, -3.52, 32.49], [-1.41, -0.54, 31.47], [-0.82, -4.53, 29.62], [-0.28, -1.57, 28.63], [-6.61, -6.51, 40.73], [-6.03, -3.52, 39.93], [-7.76, -5.52, 38.02], [-7.18, -2.52, 37.12], [-6.6, -6.51, 35.29], [-6.03, -3.52, 34.35], [-7.77, -5.5, 32.53], [-7.21, -2.54, 31.58], [-6.6, -6.51, 29.86], [-6.03, -3.52, 28.89]], "largest_force_eV_per_A": 0.021}, "notes_on_the_results": {"warnings": ["K₂PtCl₄'s bare levels, and so the dipole, are those of its partly filled plane, and may be far from a real surface's. So may the line-up, where the crystals hardly bond.", "The joined cell has rearranged, moving an atom of K in K₂PtCl₄ by 1.3 Å, and another search could end elsewhere."]}, "run_times": ["structure search with the learned potential PET-MAD and D3 (154 atoms): 147 s on 16 vCPUs (Intel Xeon).", "r²SCAN+rVV10 potentials and edges of a bulk crystal in our DFT code (7 atoms): 5 s on 16 vCPUs (AMD EPYC).", "HSE06 band edges of a bulk crystal in our DFT code (7 atoms): 10 s on 16 vCPUs (Intel Xeon).", "r²SCAN+rVV10 relaxation of a slab in our DFT code, 3 runs (70 to 154 atoms): 66 to 285 s each on 16 vCPUs (AMD EPYC).", "r²SCAN+rVV10 single point of a slab in our DFT code, 3 runs (70 to 154 atoms): 45 to 218 s each on 16 vCPUs (AMD EPYC)."]}